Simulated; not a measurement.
{"property": "local vibrational modes of a defect", "host": "anatase TiO₂", "formula": "TiO2", "defect": "a vacancy of O paired with an interstitial H", "symbol": "v_O–H_i", "charge": "+1", "space_group_of_the_host": "I4_1/amd", "series": ["Local modes of an interstitial H paired with another defect, in anatase TiO₂", "Local modes of v_O–H_i in anatase TiO₂, by charge", "Local modes of v_O–H_i(+1) across hosts"], "method": "Every value is calculated by DFT, and not measured, in the plane-wave PAW program VASP 6.6.1, and is in the meta-GGA r²SCAN unless it's under another method's name. The cell has 162 sites, on the lattice of r²SCAN in our DFT code, with one mean-value k-point, a cutoff of 500 eV and the PAW files H_GW, O_GW_new and Ti_sv_GW. Its charge has a uniform background, and its forces no correction for that. Each run began with a rough one in PBEsol, from neutral atoms, whose mismatch in charge can set off a BRMIX warning there. The form and spin that it starts from were the lowest at this charge in HSE06, in a search of many sites, shapes and spins in our DFT code, on an earlier build, in which this charge is stable for some Fermi levels. That leaves out states whose carrier spreads into the host's bands. Such a search misses a lower form in about 4% of cases. r²SCAN relaxed that start, and moved the light atom (H#1) by ±0.02 Å along three axes. The other force constants began as the perfect supercell's in r²SCAN, with guessed springs for new bonds. Those that a local mode needs were then calculated, by further moves along it, until at least 95% of it lay along calculated moves. That analysis is by our own code. To compare methods, r²SCAN, the screened hybrid HSE06 and the GGAs PBEsol and RPBE were each set to relax the defect in a cell of 72 sites with one k-point, and to move it there along the highest of those modes, up to three (only the highest of a degenerate set), allowing for a small change in their shape. All keep that one lattice. Each method's own would change its values. There is no dispersion term, spin–orbit coupling, temperature or zero-point expansion of the lattice.", "lab_check": "For modes of H, r²SCAN passed a check against 43 measured lines, mostly stretches, in Si, Ge, III–V and II–VI compounds and oxides. Taking the anharmonic fundamental where one is given, it was 3.3% off on average and 12% at worst, and its changes between defects in one host were 15% off, with the right sign in all 61 that were over 3%. Ten of those stretches have only a harmonic value, which was 5% too high on average. With the same anharmonic shifts, HSE06 was about 4% off (mostly too high), PBEsol 6% (mostly too low) and RPBE 3%. Over both H and heavier atoms, 45 isotope shifts were 4.6% off. Most of the measured lines were read in abstracts, reviews and tables, and no mode in a gap of the host's bands was among them.", "known_error": "Most defects' modes in such crystals differ by under 3% between this cell and a smaller one. But among those for which the smaller was given up, as here, they differed by up to 15%, and no cell larger than this one was tried. Harder PAW files at 950 eV changed 115 defects' modes by 0.5% on average and 7% at most. Moving every atom changed three defects' by at most 0.2%. A mode near a band's edge can count as local in one cell and not in another, and one can be missed if it's weakly localised, above all in a gap, or if it lies mostly on a displaced neighbour. Under 1,000 cm⁻¹ HSE06's values, which come from its forces, are now and then rough. ", "definitions": "A local mode here lies outside the perfect crystal's phonon bands (over 1% above their top, or in a gap and 2.5% clear of them), and has at least 30% of its kinetic energy on the light atoms and their neighbours. The defect's other atoms may have modes of their own, which are given apart, and only where they were calculated and lie over 2% above the bands. The point group is that of the atoms within about 3 Å of the defect, to 0.05 Å. Modes that it makes degenerate are given as one, at their mean, since the cell's shape and its k-points can split them, and can lower the point group too. Wavenumbers are harmonic unless they're called anharmonic, and are for each element's commonest isotope. Whether a mode shows in infrared absorption or Raman scattering isn't calculated. A light atom's force constants and own wavenumbers are with every other atom held, along its three principal axes, and aren't lines of a spectrum. Its quartiles are those of the wavenumbers among which its kinetic energy along that axis is shared once all atoms move. Inside the host's bands these are rough, since they rest mostly on the perfect crystal's force constants, and are no sharp lines. A small v is a vacancy.", "notes": ["In the search the H simply filled the vacancy's site, so this is substitutional H.", "A smaller cell, of 72 sites, was tried first and given up. A light atom's bond came out 0.5% off the search's."], "structure_in_r²SCAN": {"shape": "One H lies on a 3-fold site of O, with 3 Ti at 2.03 to 2.08 Å and 2 O at 2.37 to 2.38 Å.", "point_group": "C2v", "atoms_Å": {"H#1": "0.000 0.000 0.000", "Ti#2": "-0.002 -1.988 -0.410", "Ti#3": "-0.005 1.989 -0.408", "Ti#4": "0.003 -0.001 2.082", "O#5": "0.000 -1.828 1.517", "O#6": "0.001 1.830 1.519"}, "largest_force_left_eV/Å": 0.006}, "electrons_in_r²SCAN": {"net_spin_μB": 0, "least_gap_within_one_spin_at_the_k_point_eV": 2.84, "energies_of_other_net_spins_above_it_unrelaxed_with_72_sites_and_one_k_point_eV": {"2 μB": 3.0}}, "top_of_the_host's_phonon_bands_in_r²SCAN": "886 cm⁻¹, from the force constants of a perfect cell of 162 sites. Those lack the long-range field of the longest longitudinal optical waves, which may lie higher, or in a gap. Without that field a gap among the optical bands can also close, and a mode in it then isn't listed.", "local_modes": [{"r²SCAN_wavenumber_cm⁻¹": 1296, "degeneracy": 1, "lies": "46% above the host's phonon bands", "shares_of_its_kinetic_energy": {"H#1": 0.95}, "moves_for_a_longest_of_1": {"H#1": "0.00 -1.00 0.01"}, "changes_of_bonds_with_those_moves": {"H#1–Ti#2": -0.98, "H#1–Ti#3": 0.98, "H#1–O#5": -0.8, "H#1–O#6": 0.78}, "direction_of_H#1's_move": "89° from the c axis", "isotopes_in_r²SCAN": [{"change": "D in place of H at H#1", "wavenumber_cm⁻¹": 953, "shift_cm⁻¹": -343.9, "ratio_of_H's_to_D's": 1.361}], "by_method_with_72_sites_and_one_k_point_cm⁻¹": {"r²SCAN": 1294, "HSE06": 1281, "PBEsol": 1252, "RPBE": 1329}, "methods'_range_as_%_of_their_mean": 6.0}, {"r²SCAN_wavenumber_cm⁻¹": 1050, "degeneracy": 1, "lies": "19% above the host's phonon bands", "shares_of_its_kinetic_energy": {"H#1": 0.89, "O#6": 0.03, "O#5": 0.02}, "moves_for_a_longest_of_1": {"H#1": "0.00 -0.01 -1.00"}, "changes_of_bonds_with_those_moves": {"H#1–Ti#2": -0.21, "H#1–Ti#3": -0.19, "H#1–Ti#4": 1.0, "H#1–O#5": 0.66, "H#1–O#6": 0.68}, "direction_of_H#1's_move": "1° from the c axis", "isotopes_in_r²SCAN": [{"change": "D in place of H at H#1", "no_value": "It then mixes with other modes, or no longer counts as local."}], "by_method_with_72_sites_and_one_k_point_cm⁻¹": {"r²SCAN": 1053, "HSE06": 1063, "PBEsol": 1033, "RPBE": 1067}, "methods'_range_as_%_of_their_mean": 3.3}], "light_atoms_in_r²SCAN": [{"atom": "H#1", "neighbours_Å": {"Ti#2": 2.03, "Ti#3": 2.03, "Ti#4": 2.082, "O#5": 2.375, "O#6": 2.378}, "principal_axes": [{"axis": "0.00 1.00 -0.01", "force_constant_eV/Å²": 5.97, "own_wavenumber_cm⁻¹": 1269, "quartiles_cm⁻¹": [1300, 1300, 1300]}, {"axis": "0.00 -0.01 -1.00", "force_constant_eV/Å²": 3.82, "own_wavenumber_cm⁻¹": 1015, "quartiles_cm⁻¹": [1050, 1050, 1050]}, {"axis": "1.00 0.00 0.00", "force_constant_eV/Å²": 1.82, "own_wavenumber_cm⁻¹": 702, "quartiles_cm⁻¹": [720, 720, 720]}], "harmonic_zero_point_energy_saved_by_D_meV": 53}], "bonds_by_method_with_72_sites_and_one_k_point_Å": {"mean from H#1 to Ti#2, Ti#3 and Ti#4": {"r²SCAN": 2.045, "HSE06": 2.056, "PBEsol": 2.048, "RPBE": 2.027}}, "host_crystal": {"primitive_cell_Å": ["-3.7775 0.0000 0.0000", "0.0000 -3.7775 0.0000", "1.8888 1.8888 4.7904"], "supercell_matrices": {"162 sites": [[2, -1, 2], [1, -2, -2], [4, 1, 1]], "72 sites": [[-1, -1, -2], [-2, 2, 0], [3, 1, 1]]}}, "run_times": ["r²SCAN relaxation, force constants and local modes, in VASP, in the small cell (72 atoms): 2,082 s on 16 vCPUs (AMD EPYC).", "r²SCAN relaxation, force constants and local modes, in VASP, in the main cell (162 atoms): 10,983 s on 16 vCPUs (AMD EPYC).", "r²SCAN relaxation and displacements, in VASP, in the small cell (72 atoms): 2,055 s on 16 vCPUs (Intel Xeon).", "HSE06 relaxation and displacements, in VASP, in the small cell (72 atoms): 2,886 s on 32 vCPUs (AMD EPYC).", "PBEsol relaxation and displacements, in VASP, in the small cell (72 atoms): 475 s on 16 vCPUs (AMD EPYC).", "RPBE relaxation and displacements, in VASP, in the small cell (72 atoms): 815 s on 16 vCPUs (Intel Xeon).", "r²SCAN single point at another spin, in VASP, in the small cell (72 atoms): 377 s on 16 vCPUs (Intel Xeon)."]}